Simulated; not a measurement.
{"formula": "La4C5", "space_group": "Pbam", "property": "Bader charges", "method": {"name": "r²SCAN, with Bader's analysis of the density", "program": "our DFT code", "known_error": "In our tests on over 100 crystals, our DFT code's and VASP's mean charges of an element differed by 0.01 e in the median, and by about 0.3 e at most, in perchlorates, where our DFT code's match a calculation with all the electrons."}, "notes": ["Sites are numbered by element in the order of the structure's list, and are given only where an element's atoms differ by 0.05 e or more.", "A Bader charge is not an oxidation state: in a salt it's usually smaller, and in an alloy it also counts how the atoms share the space.", "Our own script averages the atoms' charges, and gives any maximum of the density on a bond between two like atoms of a non-metal or metalloid to those atoms.", "Electrons between the atoms, as in an electride, count as an atom's unless the density has a maximum there."], "values": {"mean_charges_e": {"La": 1.55, "C": -1.24}, "charges_of_unlike_sites_e": {"La1": 1.59, "La2": 1.51, "C1": -2.01, "C2": -1.05, "C3": -1.04}, "mean_basin_volumes_Å3": {"La": 23.6, "C": 16.9}}, "structure": {"cell": {"a": 7.048, "b": 12.71, "c": 3.987}, "sites": [["La", "4g", 0.1119, 0.1979, 0], ["La", "4h", 0.2495, 0.9598, 0.5], ["C", "2a", 0, 0, 0], ["C", "4h", 0.0954, 0.6653, 0.5], ["C", "4h", 0.1371, 0.7656, 0.5]], "relaxed_in": "r²SCAN", "starting_structure": "a guess, made by putting other elements into another crystal's structure, and relaxing or resizing it with learned potentials"}, "ground_state": {"method": "r²SCAN", "program": "our DFT code", "energy_above_hull_meV_per_atom": 4, "magnetic_order": "none"}, "run_times": {"this_property": ["Our DFT code, r²SCAN single point with Bader charges (18 atoms, 270 k-points): 24 s on 16 vCPUs (AMD EPYC)."]}}